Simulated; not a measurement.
{"formula": "BaMg3(P2O7)2", "space_group": "P2_1/c", "property": "lattice thermal conductivity", "of": {"temperature_K": 600}, "method": {"name": "the phonons' Boltzmann equation with three-phonon, four-phonon and isotope scattering, and wave-like tunnelling between branches, on forces from r²SCAN", "program": "The DFT code, phono3py 4.13 and FourPhonon 1.3, with our own scripts for the force constants", "known_error": "In our test of r²SCAN near 300 K on 44 crystals that are bonded in three dimensions, it lay typically 13% above single crystals' measured values and 50% above polycrystals', and one in ten was off by a factor of 2."}, "notes": ["The crystal is taken as perfectly ordered, and any mixing of its elements on one kind of site, as in a solid solution, would usually lower the conductivity, and greatly if their masses differ widely.", "The conductivity is a mean over directions, for the perfect lattice as it is at 0 K, whether or not that survives to this temperature.", "The force constants were fitted to the forces in 70 randomly displaced supercells, with Born charges found by perturbation theory with r²SCAN.", "The strongest bonds set the cubic forces' share, which says little of a loosely held atom.", "The carriers' medians are weighted by the heat that each mode carries, and that of the free path needn't be the product of the other two. These medians follow whichever modes still carry the heat, so more scattering can raise them.", "Branches are counted from the lowest at each wavevector.", "The phonons' mesh has 125 wavevectors, and a listed mode's share of the heat is that of all its equivalent wavevectors together. The modes nearest Γ also stand for the longer waves that the mesh misses, so their shares, and those of the lowest frequencies, depend on the mesh.", "Tunnelling between branches is in the conductivity, and is left out of the shares of the heat and of the medians.", "Wavevectors q are in the reciprocal axes of the conventional cell.", "The remaining notes are on the crystal's structure and ground state.", "The gap in r²SCAN is typically 20 to 30% too narrow, by our tests."], "structure": {"cell": {"a": 7.595, "b": 7.795, "c": 9.628, "beta": 112.9}, "sites": [["Ba", "2a", 0, 0, 0], ["Mg", "2b", 0.5, 0, 0], ["Mg", "4e", 0.3173, 0.1233, 0.4734], ["P", "4e", 0.1107, 0.0511, 0.6984], ["P", "4e", 0.3968, 0.7023, 0.1955], ["O", "4e", 0.091, 0.5145, 0.814], ["O", "4e", 0.1332, 0.1686, 0.5823], ["O", "4e", 0.1882, 0.635, 0.1763], ["O", "4e", 0.2374, 0.1121, 0.8595], ["O", "4e", 0.3601, 0.6274, 0.615], ["O", "4e", 0.4764, 0.5748, 0.1145], ["O", "4e", 0.4961, 0.2069, 0.1343]], "relaxed_in": "r²SCAN", "starting_structure": "a guess, made by putting other elements into another crystal's structure, and relaxing or resizing it with learned potentials"}, "values": {"conductivity_W_per_m_K": 1.8, "conductivity_by_axis_W_per_m_K": {"a": 1.9, "b": 1.5, "c": 2.0}, "isotopically_pure_conductivity_W_per_m_K": 1.8, "conductivity_in_100_nm_grains_W_per_m_K": 1.6, "conductivity_by_axis_within_one_100_nm_grain_W_per_m_K": {"a": 1.7, "b": 1.4, "c": 1.7}, "frequency_below_which_heat_is_carried_in_100_nm_grains_cm-1": {"50%": 64, "90%": 310}, "percent_of_heat_by_the_lowest_three_branches_in_100_nm_grains": 56, "lattice_thermal_diffusivity_mm2_per_s": 0.61, "isochoric_heat_capacity_MJ_per_m3_K": 2.99, "heat_carriers": {"median_free_path_nm": 16, "median_speed_km_per_s": 3.4, "median_lifetime_ps": 4.6, "percent_of_heat_capacity_that_carries_half_the_heat": 0.34}, "frequency_below_which_heat_is_carried_cm-1": {"50%": 60, "90%": 255}, "percent_of_heat_by_frequency_cm-1": {"0 to 50": 32, "50 to 100": 41, "100 to 150": 7, "150 to 200": 5, "200 to 250": 4, "250 to 300": 2, "300 to 350": 2, "350 to 400": 1, "400 to 450": 0, "450 to 500": 1, "over 500": 5}, "percent_of_heat_by_branch": {"1": 21, "2": 25, "3": 18, "4": 3, "5": 5, "6": 2, "7 to 132": 27}, "modes_that_carry_the_most_heat": [{"branch": 3, "at": "q = (0, 0, 1/5)", "equivalent_wavevectors": 2, "frequency_cm-1": 55, "speed_km_per_s": 6.8, "lifetime_ps": 8.4, "percent_of_heat": 6.4}, {"branch": 3, "at": "q = (1/5, 0, −1/5)", "equivalent_wavevectors": 2, "frequency_cm-1": 64, "speed_km_per_s": 6.4, "lifetime_ps": 4.9, "percent_of_heat": 4.1}, {"branch": 1, "at": "q = (0, 1/5, 1/5)", "equivalent_wavevectors": 4, "frequency_cm-1": 43, "speed_km_per_s": 3.4, "lifetime_ps": 9.2, "percent_of_heat": 3.6}, {"branch": 1, "at": "q = (1/5, 0, −1/5)", "equivalent_wavevectors": 2, "frequency_cm-1": 37, "speed_km_per_s": 3.6, "lifetime_ps": 13, "percent_of_heat": 3.4}, {"branch": 3, "at": "q = (1/5, 0, 0)", "equivalent_wavevectors": 2, "frequency_cm-1": 60, "speed_km_per_s": 5.2, "lifetime_ps": 5.6, "percent_of_heat": 3.2}, {"branch": 2, "at": "q = (0, 1/5, 0)", "equivalent_wavevectors": 2, "frequency_cm-1": 34, "speed_km_per_s": 3.7, "lifetime_ps": 11, "percent_of_heat": 3.2}, {"branch": 2, "at": "q = (1/5, 0, −1/5)", "equivalent_wavevectors": 2, "frequency_cm-1": 38, "speed_km_per_s": 3.6, "lifetime_ps": 12, "percent_of_heat": 3.1}, {"branch": 2, "at": "q = (0, 1/5, 1/5)", "equivalent_wavevectors": 4, "frequency_cm-1": 46, "speed_km_per_s": 3.6, "lifetime_ps": 7.0, "percent_of_heat": 3.0}], "heat_capacity_weighted_anharmonic_linewidth_percent_of_frequency": 3.6, "cubic_forces_at_classical_thermal_displacements_percent_of_harmonic": 19, "four_phonon_percent_of_heat_carrying_phonons_scattering": 11, "tunnelling_percent_of_conductivity": 36}, "ground_state": {"method": "r²SCAN", "program": "dft", "energy_above_hull_meV_per_atom": 0, "magnetic_order": "none"}, "notes_on_the_results": {"notes": ["The conductivity would be 9% higher without four-phonon scattering, and unchanged in the relaxation-time approximation.", "Our own correction for the longest sound waves, which phono3py's mesh samples poorly, gives 13% of the conductivity.", "The grains' walls are taken to scatter every phonon. The conductivity in grains includes 0.65 W/(m K) of tunnelling, which was calculated again with the walls' scattering added to the modes' widths. The values by axis within one grain include tunnelling.", "Tunnelling isn't calculated again for the mean values without four-phonon scattering and with one isotope of each element, but is held at 0.65 W/(m K).", "By the fitted force constants, the lowest optical mode at Γ is 69 cm⁻¹, with 79% of its kinetic energy on Ba and 12% on O; and the lowest mode of the waves that double the cell, at q = (0, 0, 1/2), is 61 cm⁻¹, moving the atoms mostly along b, with 57% of its kinetic energy on Ba, 23% on O and 13% on P. A mode can be low because its atoms are heavy, so these shares needn't show which atom is held most loosely.", "A separate calculation of its harmonic spectrum, by frozen waves, found no imaginary mode at its own wavevectors."]}, "run_times": {"this_property": ["Drawing of randomly displaced supercells: 7 s on 4 vCPUs (AMD EPYC).", "r²SCAN single point, 74 runs: from 8 s (132 atoms, 2 k-points) to 51 s (220 atoms, 6 k-points) on 16 vCPUs, summing to 26 min.", "r²SCAN DFPT permittivity and Born charges with their ground state (44 atoms, 3×3×3 k-mesh, further k-points of its own for the field's response): 27 s on 16 vCPUs (AMD EPYC).", "phono3py and FourPhonon, phonon Boltzmann transport with three-phonon scattering and randomly sampled four-phonon processes, after a fit of force constants to given forces (44 atoms, 125 three-phonon q-points): 23 min on 16 vCPUs (Intel Xeon).", "Together these used 13 vCPU-hours."]}}